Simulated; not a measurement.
{"material": "R-3m NaHoS₂(0001) on R-3m YOF(0001)", "family": "junctions of semiconductors and insulators", "design": {"substrate": "YOF", "film": "NaHoS2", "fit": 1}, "method": "One abrupt interface between two stoichiometric slabs in vacuum, at 0 K, with the film strained to the substrate. Indices are on the axes of each space group's standard setting. Each crystal was relaxed beforehand in r²SCAN+rVV10 in VASP. The learned potential PET-MAD ranked its faces and endings, and with D3 chose the arrangement, and but for magnetic metals and some other magnets set the film's thinning and inner displacements and each slab's far face, which DFT holds as they are. r²SCAN+rVV10 in our DFT code (PAW, 480 eV, dipole correction) relaxed up to 6 Å on each side of the interface, and the same atoms of each slab alone, for up to three pairs of endings. The values are those of the pair with the highest work of separation less the cost of its two cuts, which is the potential's less what the bare slabs gain in DFT. Band edges are those of the unstrained bulk crystals in HSE06, plus any spin–orbit shift from r²SCAN in VASP, lined up by the atoms' potentials in each slab's middle, and followed to the interface along any field there.", "check_against_measurements": {"summary": "The valence offsets were compared with published measurements on 103 pairs, whatever face was measured, and the conduction offsets on 40, many of them derived from measured gaps. They were 0.91 and 0.93 eV off (root mean square). Half of the valence offsets were within 0.38 eV, but 19 missed by over 1 eV, and the worst by 3.9 eV. Sorted afterwards, those with a face that is said to be made neutral by a partly filled plane, or with a warning of a field, did no better than predicting no change, and those with a gap of over 6 eV were about 1.2 eV off. The work and the dipole are unchecked. About a fifth of the library was added after this comparison: most of its magnets, ordered alloys and semimetals, every crystal of over 24 atoms, and those with Pr, Nd or a noble gas.", "properties": {"valence offset": {"bar": "missed, with a mean error in a change of 0.92 eV, against a bar of 0.35 and 1.76 for predicting no change", "least_change_taken_as_resolved": "0.95 eV"}, "conduction offset": {"bar": "missed, with a mean error in a change of 0.70 eV, against a bar of 0.35 and 1.42 for predicting no change", "least_change_taken_as_resolved": "0.95 eV"}}}, "known_limit": "Where our DFT code holds a lanthanide's 4f shell in the core, it uses pslibrary's PAW files with an added f projector. That projector was set by agreement with VASP, so a repeat in VASP isn't wholly independent. Our DFT code often warns that a k-mesh, which is shifted off Γ, lacks the crystal's symmetry. For 107 bulk crystals with that warning, the HSE06 gaps were within 0.1 eV of VASP's. Its effect on the slabs is untested.", "warnings": ["The 4f electrons of Ho are held in the core, as for a trivalent atom, by pslibrary's PAW files with an added f projector that was set by agreement with VASP.", "Nothing tests how far the two crystals would react in time, or whether this interface could be grown. Other faces, endings or oxygen contents can give very different values."], "caution": "Some of these results are doubtful; see the notes after them.", "substrate": {"formula": "YOF", "space_group": "R-3m", "lattice_lengths_A": [3.786, 3.786, 18.832], "face": "(0001)", "cells_in_the_ending": 1, "outer_planes_before_relaxing": "F, Y at 1.0 Å, O at 1.6 Å", "on_the_relaxed_bare_face": "each element's outermost atom lies at a depth of 0.0 Å for F, 1.1 Å for Y and 1.6 Å for O", "hse06_gap_eV": 6.66, "r2scan_rvv10_gap_without_spin_orbit_coupling_eV": 5.47, "spin_orbit_coupling_included": true, "bare_ionisation_energy_eV": 7.53, "bare_electron_affinity_eV": 0.87}, "film": {"formula": "NaHoS2", "space_group": "R-3m", "lattice_lengths_A": [3.932, 3.932, 19.651], "face": "(0001)", "cells_in_the_ending": 2, "outer_planes_before_relaxing": "Na, S₂ at 1.8 Å", "on_the_relaxed_bare_face": "each element's outermost atom lies at a depth of 0.0 Å for Na, 1.4 Å for S and 3.0 Å for Ho", "note": "The lattice lengths are the unstrained crystal's, and the bare levels the strained film's.", "hse06_gap_eV": 3.11, "r2scan_rvv10_gap_without_spin_orbit_coupling_eV": 2.61, "spin_orbit_coupling_included": true, "bare_ionisation_energy_eV": 3.22, "bare_electron_affinity_eV": 0.11}, "fit": "2 cells of NaHoS₂(0001) on 2 of YOF(0001), with [11-20] along [1-210], in 24.8 Å² and 60 atoms; the film is strained by −3.7% and −3.7% in the plane and +2.9% along its normal", "values": {"valence_offset_eV": 3.34, "conduction_offset_eV": -0.2, "work_of_separation_J_per_m2": 0.45, "shortest_distance_across_A": 2.44, "interface_dipole_eV": -0.96, "alignment": "straddling (type I), with the lower conduction edge in NaHoS₂ and the higher valence edge in NaHoS₂"}, "standard_errors": {}, "definitions": {"valence_offset_eV": "The film's valence edge less the substrate's.", "conduction_offset_eV": "The film's conduction edge less the substrate's.", "work_of_separation_J_per_m2": "The energy to part the interface into two relaxed slabs, with the film still strained.", "shortest_distance_across_A": "The shortest distance between an atom of the substrate and one of the film.", "interface_dipole_eV": "How far joining raises the film's levels against the substrate's, from where a common vacuum level puts them."}, "search": ["the learned potential PET-MAD, with D3's dispersion, relaxed 32 placings, and has a work of separation of 0.69 J/m² for this one", "YOF ends, before relaxing and in one cell of its face, in F, Y at 1.0 Å, O at 1.6 Å", "NaHoS₂(0001) is made neutral by a partly filled outer plane, and ends, before relaxing and in 2 cells of its face, in Na, S₂ at 1.8 Å", "the potential has no spin, and was given Y in place of Ho"], "other_endings": [], "bonding": "shortest distance across 2.44 Å (Na–F, the film's atom first); contacts within 1.17 times their covalent radii and 0.7 Å of both atoms' shortest: Na–F 12.1 per nm² at 2.44–2.53 Å", "structure": {"cell_A": [[3.786, 0.0, 0.0], [0.0, 6.558, 0.0], [0.0, 0.0, 51.84]], "symbols": "F Y O O Y F F Y O O Y F F Y O O Y F F Y O O Y F F Y O O Y F F Y O O Y F Na S S Ho Ho S S Na Na S S Ho Ho S S Na Na S S Ho Ho S S Na", "substrate_atoms": 36, "positions_from_the_learned_potential_A": [[1.9, 1.1, 6.74], [0.0, 2.19, 7.8], [0.0, 0.0, 8.37], [0.0, 2.19, 10.06], [1.89, 3.28, 10.62], [1.89, 1.09, 11.68], [1.89, 3.28, 13.04], [1.89, 1.09, 14.08], [0.0, 2.19, 14.64], [1.89, 1.09, 16.36], [0.0, 2.19, 16.91], [0.0, 0.0, 17.96], [3.78, 2.19, 19.35], [1.89, 3.29, 20.36], [1.89, 1.11, 20.94], [1.89, 3.32, 22.67], [1.89, 1.12, 23.14], [3.78, 2.08, 24.23], [0.0, 4.38, 6.74], [1.89, 5.46, 7.8], [1.89, 3.28, 8.37], [1.89, 5.47, 10.06], [3.79, 0.0, 10.62], [0.0, 4.37, 11.68], [3.79, 6.56, 13.04], [0.0, 4.37, 14.08], [1.89, 5.46, 14.64], [3.79, 4.37, 16.36], [1.89, 5.46, 16.91], [1.89, 3.28, 17.96], [1.89, 5.47, 19.36], [3.78, 6.55, 20.37], [3.78, 4.36, 20.95], [3.78, 6.52, 22.64], [3.78, 4.35, 23.22], [1.89, 5.62, 24.33], [3.78, 0.11, 45.1], [3.78, 2.29, 43.66], [1.89, 5.53, 43.69], [3.78, 4.45, 42.1], [1.89, 1.2, 42.08], [3.78, 0.08, 40.51], [1.89, 3.38, 40.5], [1.89, 5.55, 38.71], [3.78, 2.27, 38.71], [1.89, 1.18, 36.91], [3.78, 4.46, 36.91], [1.89, 3.37, 35.34], [3.78, 0.09, 35.34], [1.89, 5.55, 33.77], [3.78, 2.28, 33.77], [3.78, 4.46, 31.97], [1.89, 1.18, 31.97], [3.78, 0.08, 30.19], [1.89, 3.37, 30.22], [3.78, 2.29, 28.62], [1.89, 5.53, 28.59], [3.78, 4.43, 27.03], [1.89, 1.21, 27.07], [3.79, 0.1, 25.6]], "relaxed_positions_A": [[1.9, 1.1, 6.74], [0.0, 2.19, 7.8], [0.0, 0.0, 8.37], [0.0, 2.19, 10.06], [1.89, 3.28, 10.62], [1.89, 1.09, 11.68], [1.89, 3.28, 13.04], [1.89, 1.09, 14.08], [0.0, 2.19, 14.64], [1.89, 1.09, 16.36], [0.0, 2.19, 16.91], [0.0, 0.0, 17.96], [3.78, 2.18, 19.32], [1.89, 3.3, 20.36], [1.89, 1.11, 20.92], [1.89, 3.32, 22.64], [1.89, 1.12, 23.13], [3.79, 2.08, 24.15], [0.0, 4.38, 6.74], [1.89, 5.46, 7.8], [1.89, 3.28, 8.37], [1.89, 5.47, 10.06], [3.79, 0.0, 10.62], [0.0, 4.37, 11.68], [3.79, 6.56, 13.04], [0.0, 4.37, 14.08], [1.89, 5.46, 14.64], [3.79, 4.37, 16.36], [1.89, 5.46, 16.91], [1.89, 3.28, 17.96], [1.89, 5.47, 19.33], [3.79, 6.54, 20.37], [3.79, 4.36, 20.94], [3.79, 6.52, 22.61], [3.79, 4.35, 23.24], [1.89, 5.61, 24.26], [3.79, 0.11, 44.99], [3.79, 2.28, 43.54], [1.89, 5.53, 43.58], [3.78, 4.44, 41.99], [1.89, 1.19, 41.97], [3.78, 0.07, 40.4], [1.89, 3.37, 40.39], [1.89, 5.54, 38.6], [3.79, 2.27, 38.6], [1.89, 1.17, 36.79], [3.79, 4.45, 36.79], [1.89, 3.36, 35.23], [3.79, 0.08, 35.23], [1.89, 5.55, 33.66], [3.79, 2.27, 33.66], [3.79, 4.45, 31.86], [1.89, 1.17, 31.86], [3.79, 0.07, 30.03], [1.89, 3.37, 30.07], [3.79, 2.28, 28.51], [1.89, 5.52, 28.46], [3.79, 4.41, 26.89], [1.89, 1.22, 26.96], [3.79, 0.1, 25.57]], "largest_force_eV_per_A": 0.078}, "notes_on_the_results": {"warnings": ["NaHoS₂'s bare levels, and so the dipole, are those of its partly filled plane, and may be far from a real surface's. So may the line-up, where the crystals hardly bond."]}, "run_times": ["structure search with the learned potential PET-MAD and D3 (60 atoms): 142 s on 16 vCPUs (AMD EPYC).", "r²SCAN+rVV10 potentials and edges of a bulk crystal in our DFT code, 2 runs (4 to 6 atoms): 4 to 11 s each on 16 vCPUs (AMD EPYC).", "HSE06 band edges of a bulk crystal in our DFT code (6 atoms): 9 s on 16 vCPUs (AMD EPYC).", "HSE06 band edges of a bulk crystal in our DFT code (4 atoms): 23 s on 16 vCPUs (Intel Xeon).", "r²SCAN+rVV10 relaxation of a slab in our DFT code, 3 runs (24 to 60 atoms): 40 to 328 s each on 16 vCPUs (AMD EPYC, Intel Xeon).", "r²SCAN+rVV10 single point of a slab in our DFT code, 3 runs (24 to 60 atoms): 23 to 43 s each on 16 vCPUs (AMD EPYC, Intel Xeon)."]}